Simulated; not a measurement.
{"material": "P-4m2 AlInP₂(100) [zincblende (110)] on Fm-3m Xe(100)", "family": "junctions of semiconductors and insulators", "design": {"substrate": "Xe", "film": "AlInP2", "fit": 1}, "method": "One abrupt interface between two stoichiometric slabs in vacuum, at 0 K, with the film strained to the substrate. Indices are on the axes of each space group's standard setting. Each crystal was relaxed beforehand in r²SCAN+rVV10 in VASP. The learned potential PET-MAD ranked its faces and endings, and with D3 chose the arrangement, and but for magnetic metals and some other magnets set the film's thinning and inner displacements and each slab's far face, which DFT holds as they are. r²SCAN+rVV10 in our DFT code (PAW, 480 eV, dipole correction) relaxed up to 6 Å on each side of the interface, and the same atoms of each slab alone, for up to three pairs of endings. The values are those of the pair with the highest work of separation less the cost of its two cuts, which is the potential's less what the bare slabs gain in DFT. Band edges are those of the unstrained bulk crystals in HSE06, plus any spin–orbit shift from r²SCAN in VASP, lined up by the atoms' potentials in each slab's middle, and followed to the interface along any field there.", "check_against_measurements": {"summary": "The valence offsets were compared with published measurements on 103 pairs, whatever face was measured, and the conduction offsets on 40, many of them derived from measured gaps. They were 0.91 and 0.93 eV off (root mean square). Half of the valence offsets were within 0.38 eV, but 19 missed by over 1 eV, and the worst by 3.9 eV. Sorted afterwards, those with a face that is said to be made neutral by a partly filled plane, or with a warning of a field, did no better than predicting no change, and those with a gap of over 6 eV were about 1.2 eV off. The work and the dipole are unchecked. About a fifth of the library was added after this comparison: most of its magnets, ordered alloys and semimetals, every crystal of over 24 atoms, and those with Pr, Nd or a noble gas.", "properties": {"valence offset": {"bar": "missed, with a mean error in a change of 0.92 eV, against a bar of 0.35 and 1.76 for predicting no change", "least_change_taken_as_resolved": "0.95 eV"}, "conduction offset": {"bar": "missed, with a mean error in a change of 0.70 eV, against a bar of 0.35 and 1.42 for predicting no change", "least_change_taken_as_resolved": "0.95 eV"}}}, "known_limit": "Our DFT code often warns that a k-mesh, which is shifted off Γ, lacks the crystal's symmetry. For 107 bulk crystals with that warning, the HSE06 gaps were within 0.1 eV of VASP's. Its effect on the slabs is untested.", "warnings": ["Under this face, AlInP₂'s ordered cell has planes with unlike shares of In and Al, where a random alloy's are alike. So its bare levels and the values belong to this ordering and ending, and needn't be the alloy's.", "AlInP₂ is a small ordered cell, which stands for a crystal whose mixed atoms are usually disordered. Its gap and band edges may differ from a random one's by a few tenths of an eV.", "Nothing tests how far the two crystals would react in time, or whether this interface could be grown. Other faces, endings or oxygen contents can give very different values."], "caution": "Some of these results are doubtful; see the notes after them.", "substrate": {"formula": "Xe", "space_group": "Fm-3m", "lattice_lengths_A": [6.121, 6.121, 6.121], "face": "(100)", "cells_in_the_ending": 1, "outer_planes_before_relaxing": "Xe, Xe at 3.1 Å", "hse06_gap_eV": 6.97, "r2scan_rvv10_gap_without_spin_orbit_coupling_eV": 6.83, "spin_orbit_coupling_included": true, "bare_ionisation_energy_eV": 7.96, "bare_electron_affinity_eV": 0.99}, "film": {"formula": "AlInP2", "space_group": "P-4m2", "lattice_lengths_A": [4.0, 4.0, 5.688], "face": "(100)", "cells_in_the_ending": 1, "outer_planes_before_relaxing": "InP, AlP at 2.0 Å", "on_the_relaxed_bare_face": "each element's outermost atom lies at a depth of 0.0 Å for P, 0.6 Å for In and 2.1 Å for Al", "note": "The lattice lengths are the unstrained crystal's, and the bare levels the strained film's.", "hse06_gap_eV": 2.19, "r2scan_rvv10_gap_without_spin_orbit_coupling_eV": 1.84, "spin_orbit_coupling_included": true, "bare_ionisation_energy_eV": 5.76, "bare_electron_affinity_eV": 3.57}, "fit": "5 cells of AlInP₂(100) on 6 of Xe(100), with [02-1] along [01-3], in 112.4 Å² and 136 atoms; the film is strained by +2.1% and −3.2% in the plane and −0.1% along its normal", "values": {"valence_offset_eV": 2.59, "conduction_offset_eV": -2.19, "work_of_separation_J_per_m2": 0.14, "shortest_distance_across_A": 3.58, "interface_dipole_eV": 0.39, "alignment": "straddling (type I), with the lower conduction edge in AlInP₂ and the higher valence edge in AlInP₂"}, "standard_errors": {"work_of_separation_J_per_m2": 0.01, "valence_offset_eV": 0.18, "conduction_offset_eV": 0.18, "interface_dipole_eV": 0.1, "shortest_distance_across_A": 0.19}, "definitions": {"valence_offset_eV": "The film's valence edge less the substrate's.", "conduction_offset_eV": "The film's conduction edge less the substrate's.", "work_of_separation_J_per_m2": "The energy to part the interface into two relaxed slabs, with the film still strained.", "shortest_distance_across_A": "The shortest distance between an atom of the substrate and one of the film.", "interface_dipole_eV": "How far joining raises the film's levels against the substrate's, from where a common vacuum level puts them.", "standard_errors": "Rough allowances for tied endings, a field in a slab, charge in r²SCAN's bands or a semimetal's gap on the k-mesh. They aren't statistical, and leave out the method's own error."}, "search": ["the learned potential PET-MAD, with D3's dispersion, relaxed 32 placings of 2 pairs of endings, and has a work of separation of 0.10 J/m² for this one", "AlInP₂ ends, before relaxing and in one cell of its face, in InP, AlP at 2.0 Å", "AlInP₂'s indices are on its ordered cell's axes, and its (100) is the (110) face of its parent zincblende"], "other_endings": ["in the same DFT with AlInP₂ ending in AlP, InP at 2.0 Å, which ranks 0.03 J/m² behind: valence offset +2.23 eV, conduction offset −2.55 eV, dipole +0.19 eV and work of separation 0.12 J/m², with a bare ionisation energy of 5.91 eV for AlInP₂ and P–Xe nearest across (its joined cell's furthest atom, of Xe, moved 1.08 Å)", "another pair of endings ties with the first, in this ranking or in the potential's alone, so its values could have come first"], "bonding": "shortest distance across 3.58 Å (In–Xe, the film's atom first); contacts within 1.17 times their covalent radii and 0.7 Å of both atoms' shortest: none", "structure": {"cell_A": [[4.328, 8.656, 0.0], [-8.656, 8.656, 0.0], [0.0, 0.0, 51.2]], "symbols": "Xe Xe Xe Xe Xe Xe Xe Xe Xe Xe Xe Xe Xe Xe Xe Xe Xe Xe Xe Xe Xe Xe Xe Xe Xe Xe Xe Xe Xe Xe Xe Xe Xe Xe Xe Xe Al P In P Al P In P Al P In P Al P In P Al P In P Al P In P Al P In P Al P In P Al P In P Al P In P Al P In P Al P In P Al P In P Al P In P Al P In P Al P In P Al P In P Al P In P Al P In P Al P In P Al P In P Al P In P Al P In P Al P In P Al P In P", "substrate_atoms": 36, "positions_from_the_learned_potential_A": [[-2.19, 6.5, 6.8], [-0.01, 12.98, 9.96], [-2.16, 6.49, 13.08], [-4.33, 4.33, 16.14], [-2.15, 6.54, 19.1], [-1.65, 13.38, 23.16], [-2.19, 10.83, 6.8], [-4.34, 8.65, 9.96], [-2.16, 10.82, 13.08], [-4.33, 8.66, 16.14], [-2.1, 10.89, 19.43], [-3.98, 8.44, 22.38], [-2.19, 15.15, 6.8], [-4.34, 12.98, 9.96], [-2.16, 15.15, 13.08], [-4.33, 12.98, 16.14], [-6.49, 6.51, 19.26], [-5.76, 12.23, 23.24], [-6.52, 10.83, 6.8], [4.32, 8.65, 9.96], [-6.49, 10.82, 13.08], [0.0, 0.0, 16.14], [-6.45, 10.8, 19.27], [-8.39, 8.72, 22.51], [2.14, 6.5, 6.8], [-0.01, 4.32, 9.96], [2.16, 6.49, 13.08], [-0.0, 4.33, 16.14], [2.15, 6.4, 19.58], [-1.46, 4.4, 22.52], [2.14, 10.83, 6.8], [-0.01, 8.65, 9.96], [2.16, 10.82, 13.08], [-0.0, 8.66, 16.14], [2.18, 10.7, 19.21], [0.29, 8.81, 22.89], [-1.73, 8.68, 43.7], [0.48, 8.59, 44.4], [1.12, 7.31, 42.28], [-2.49, 10.2, 42.1], [-1.89, 9.0, 40.13], [0.45, 8.65, 40.19], [1.13, 7.29, 38.17], [-2.48, 10.18, 38.16], [-1.9, 9.02, 36.17], [0.43, 8.67, 36.17], [1.13, 7.29, 34.17], [-2.48, 10.18, 34.17], [-1.9, 9.02, 32.17], [0.43, 8.67, 32.17], [1.13, 7.28, 30.21], [-2.47, 10.15, 30.16], [-1.9, 9.01, 28.11], [0.44, 8.66, 28.17], [1.31, 6.92, 26.64], [-2.4, 10.01, 26.03], [-4.32, 13.88, 43.7], [-2.12, 13.79, 44.4], [-1.48, 12.51, 42.28], [-5.09, 15.4, 42.1], [-4.49, 14.2, 40.13], [-2.15, 13.85, 40.19], [-1.47, 12.48, 38.17], [-5.08, 15.37, 38.16], [-4.5, 14.21, 36.17], [-2.17, 13.87, 36.17], [-1.47, 12.48, 34.17], [-5.08, 15.37, 34.17], [-4.5, 14.21, 32.17], [-2.17, 13.87, 32.17], [-1.47, 12.47, 30.2], [-5.07, 15.34, 30.15], [-4.49, 14.19, 28.11], [-2.16, 13.86, 28.17], [-1.29, 12.11, 26.64], [-4.99, 15.21, 26.03], [1.74, 10.41, 43.7], [-0.39, 1.67, 44.4], [-8.4, 9.04, 42.28], [0.97, 11.93, 42.1], [1.57, 10.74, 40.13], [-0.42, 1.73, 40.19], [-8.4, 9.02, 38.17], [0.98, 11.91, 38.16], [1.56, 10.75, 36.17], [-0.44, 1.75, 36.17], [-8.4, 9.02, 34.17], [0.98, 11.91, 34.17], [1.56, 10.75, 32.17], [-0.44, 1.75, 32.17], [-8.39, 9.0, 30.21], [0.99, 11.88, 30.16], [1.57, 10.74, 28.12], [-0.43, 1.74, 28.18], [-8.22, 8.65, 26.65], [1.07, 11.74, 26.04], [-5.19, 6.95, 43.7], [-2.98, 6.86, 44.4], [-2.34, 5.58, 42.28], [-5.95, 8.47, 42.1], [-5.35, 7.27, 40.13], [-3.02, 6.92, 40.19], [-2.34, 5.56, 38.17], [-5.94, 8.45, 38.16], [-5.37, 7.29, 36.17], [-3.03, 6.94, 36.17], [-2.34, 5.56, 34.17], [-5.94, 8.45, 34.17], [-5.37, 7.29, 32.17], [-3.03, 6.94, 32.17], [-2.33, 5.55, 30.2], [-5.93, 8.42, 30.16], [-5.36, 7.28, 28.12], [-3.03, 6.93, 28.17], [-2.16, 5.18, 26.65], [-5.87, 8.27, 26.04], [0.87, 3.49, 43.7], [-5.58, 12.06, 44.4], [-4.94, 10.77, 42.28], [0.11, 5.01, 42.1], [0.7, 3.81, 40.13], [-5.61, 12.12, 40.19], [-4.93, 10.75, 38.17], [0.12, 4.99, 38.16], [0.69, 3.82, 36.17], [-5.63, 12.14, 36.17], [-4.93, 10.75, 34.17], [0.12, 4.99, 34.17], [0.69, 3.82, 32.17], [-5.63, 12.14, 32.17], [-4.93, 10.74, 30.2], [0.13, 4.96, 30.17], [0.71, 3.81, 28.14], [-5.62, 12.12, 28.17], [-4.75, 10.38, 26.61], [0.2, 4.82, 26.06]], "relaxed_positions_A": [[-2.19, 6.5, 6.8], [-0.01, 12.98, 9.96], [-2.16, 6.49, 13.08], [-4.33, 4.33, 16.14], [-2.14, 6.54, 19.08], [-1.67, 13.39, 23.24], [-2.19, 10.83, 6.8], [-4.34, 8.65, 9.96], [-2.16, 10.82, 13.08], [-4.33, 8.66, 16.14], [-2.11, 10.89, 19.43], [-3.97, 8.43, 22.37], [-2.19, 15.15, 6.8], [-4.34, 12.98, 9.96], [-2.16, 15.15, 13.08], [-4.33, 12.98, 16.14], [-6.48, 6.5, 19.28], [-5.75, 12.17, 23.33], [-6.52, 10.83, 6.8], [4.32, 8.65, 9.96], [-6.49, 10.82, 13.08], [0.0, 0.0, 16.14], [-6.45, 10.78, 19.27], [-8.39, 8.75, 22.55], [2.14, 6.5, 6.8], [-0.01, 4.32, 9.96], [2.16, 6.49, 13.08], [0.0, 4.33, 16.14], [2.13, 6.41, 19.58], [-1.46, 4.41, 22.53], [2.14, 10.83, 6.8], [-0.01, 8.65, 9.96], [2.16, 10.82, 13.08], [0.0, 8.66, 16.14], [2.18, 10.7, 19.23], [0.32, 8.76, 22.97], [-1.72, 8.67, 43.7], [0.49, 8.58, 44.4], [1.13, 7.3, 42.28], [-2.48, 10.19, 42.1], [-1.88, 8.99, 40.13], [0.46, 8.64, 40.19], [1.13, 7.28, 38.16], [-2.47, 10.17, 38.16], [-1.9, 9.01, 36.16], [0.44, 8.66, 36.16], [1.13, 7.28, 34.17], [-2.47, 10.17, 34.17], [-1.9, 9.01, 32.17], [0.44, 8.66, 32.17], [1.13, 7.27, 30.18], [-2.47, 10.15, 30.16], [-1.91, 9.02, 28.1], [0.43, 8.67, 28.16], [1.31, 6.94, 26.59], [-2.4, 10.0, 26.01], [-4.32, 13.86, 43.7], [-2.11, 13.78, 44.4], [-1.47, 12.5, 42.28], [-5.08, 15.39, 42.1], [-4.48, 14.19, 40.13], [-2.14, 13.84, 40.19], [-1.46, 12.47, 38.16], [-5.07, 15.36, 38.16], [-4.49, 14.2, 36.16], [-2.16, 13.86, 36.16], [-1.46, 12.47, 34.17], [-5.07, 15.36, 34.17], [-4.49, 14.2, 32.17], [-2.16, 13.86, 32.17], [-1.47, 12.47, 30.18], [-5.07, 15.34, 30.16], [-4.5, 14.21, 28.1], [-2.16, 13.86, 28.15], [-1.29, 12.13, 26.57], [-4.99, 15.21, 26.02], [1.74, 10.4, 43.7], [-0.38, 1.66, 44.4], [-8.39, 9.03, 42.28], [0.98, 11.92, 42.1], [1.58, 10.73, 40.13], [-0.41, 1.72, 40.19], [-8.39, 9.01, 38.16], [0.99, 11.9, 38.16], [1.57, 10.74, 36.16], [-0.43, 1.74, 36.16], [-8.39, 9.01, 34.17], [0.99, 11.9, 34.17], [1.57, 10.74, 32.17], [-0.43, 1.74, 32.17], [-8.39, 9.0, 30.18], [0.99, 11.88, 30.16], [1.56, 10.75, 28.11], [-0.42, 1.75, 28.17], [-8.22, 8.67, 26.6], [1.07, 11.73, 26.03], [-5.18, 6.94, 43.7], [-2.97, 6.85, 44.4], [-2.34, 5.57, 42.28], [-5.94, 8.46, 42.1], [-5.35, 7.26, 40.13], [-3.01, 6.91, 40.19], [-2.33, 5.55, 38.16], [-5.93, 8.44, 38.16], [-5.36, 7.27, 36.16], [-3.02, 6.93, 36.16], [-2.33, 5.55, 34.17], [-5.93, 8.44, 34.17], [-5.36, 7.27, 32.17], [-3.02, 6.93, 32.17], [-2.33, 5.54, 30.18], [-5.93, 8.42, 30.16], [-5.37, 7.29, 28.1], [-3.03, 6.94, 28.16], [-2.16, 5.19, 26.61], [-5.86, 8.27, 26.02], [0.88, 3.48, 43.7], [-5.57, 12.05, 44.4], [-4.93, 10.76, 42.28], [0.12, 5.0, 42.1], [0.71, 3.8, 40.13], [-5.6, 12.11, 40.19], [-4.93, 10.74, 38.16], [0.12, 4.97, 38.16], [0.7, 3.81, 36.16], [-5.62, 12.13, 36.16], [-4.93, 10.74, 34.17], [0.12, 4.97, 34.17], [0.7, 3.81, 32.17], [-5.62, 12.13, 32.17], [-4.93, 10.73, 30.18], [0.13, 4.96, 30.16], [0.7, 3.83, 28.12], [-5.62, 12.13, 28.15], [-4.76, 10.4, 26.56], [0.2, 4.82, 26.04]], "largest_force_eV_per_A": 0.049}, "notes_on_the_results": {"warnings": ["The joined cell has rearranged, moving an atom of Xe in Xe by 2.0 Å, and another search could end elsewhere."]}, "run_times": ["structure search with the learned potential PET-MAD and D3 (136 atoms): 486 s on 16 vCPUs (AMD EPYC).", "r²SCAN+rVV10 potentials and edges of a bulk crystal in our DFT code, 2 runs (1 to 4 atoms): 4 to 5 s each on 16 vCPUs (AMD EPYC).", "HSE06 band edges of a bulk crystal in our DFT code, 2 runs (1 to 4 atoms): 6 to 7 s each on 16 vCPUs (AMD EPYC).", "r²SCAN+rVV10 relaxation of a slab in our DFT code, 5 runs (36 to 136 atoms): 42 to 298 s each on 16 vCPUs (AMD EPYC, Intel Xeon).", "r²SCAN+rVV10 single point of a slab in our DFT code, 5 runs (36 to 136 atoms): 12 to 125 s each on 16 vCPUs (AMD EPYC)."]}